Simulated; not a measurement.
{"material": "amorphous La₅₁Si₄₉ oxide", "family": "silicate, aluminate and oxynitride glasses", "design": {"Al": 0, "Mg": 0, "Sr": 0, "La": 51, "Y": 0, "Sc": 0, "Ta": 0, "Ti": 0, "nitrogen": 0}, "nominal_atomic_percent": {"La": 18.58, "Si": 17.85, "O": 63.57}, "method": "One small cell of this glass, which a learned potential quenched from the melt. r²SCAN in the DFT code relaxed the atoms without spin, in a cell whose volume the potential had set, and HSE06 was run on the result. A gap lies between a cell's highest filled and lowest empty levels at Γ, so tail and defect states count. The formation energy is from the elements' crystals and O₂ and N₂ molecules, with no correction. The quench is many orders of magnitude faster than any real melt's, and the glass has no hydrogen or pores, so a deposited film may be denser or lighter. This composition may crystallise or unmix when it is really melted.", "check_against_measurements": "None of these values has been checked against measurements.", "atoms_in_the_cell": {"La": 16, "O": 52, "Si": 14}, "shows_crystalline_order": false, "formation_energy_ev_per_atom": -3.384, "r2scan_gap_ev": 4.138, "hse06_gap_ev": 5.235, "relaxation": {"converged": true, "steps": 10, "energy_change_ev": -0.344, "largest_force_left_ev_per_angstrom": 0.058}, "structure_from_the_learned_potential": {"cubic_cell_side_angstrom": 10.679, "positions_angstrom": {"La": [[10.669, 1.023, 6.776], [8.74, 1.575, 10.669], [10.58, 7.372, 4.836], [3.543, 7.228, 6.238], [8.75, 3.358, 3.51], [3.026, 10.645, 3.39], [4.565, 3.627, 8.019], [7.312, 5.609, 6.437], [6.059, 5.067, 1.968], [7.045, 8.89, 2.142], [6.132, 1.057, 5.549], [5.198, 10.267, 9.706], [9.443, 5.879, 0.408], [0.77, 4.127, 9.001], [2.835, 6.893, 10.05], [2.001, 4.594, 2.436]], "O": [[1.529, 5.591, 5.075], [4.352, 9.15, 1.888], [8.362, 5.212, 2.332], [3.946, 10.476, 5.505], [8.558, 4.668, 8.226], [1.297, 8.944, 9.421], [3.197, 7.997, 3.927], [7.424, 9.67, 6.842], [0.45, 3.51, 3.94], [9.621, 9.482, 3.164], [9.663, 5.09, 5.348], [6.662, 0.254, 1.117], [8.344, 7.648, 5.361], [5.217, 7.916, 9.895], [9.852, 3.639, 0.006], [2.828, 2.865, 9.744], [5.793, 5.651, 8.546], [0.124, 6.711, 8.96], [0.101, 0.622, 9.853], [2.884, 5.429, 8.375], [1.382, 5.346, 0.344], [6.513, 4.175, 4.365], [4.733, 0.882, 7.749], [5.154, 1.127, 3.189], [4.743, 5.178, 5.99], [9.694, 9.103, 8.035], [4.675, 1.709, 0.574], [3.606, 6.521, 1.616], [0.727, 3.387, 6.618], [6.944, 3.111, 6.875], [6.858, 2.744, 1.869], [3.755, 9.155, 7.824], [2.387, 2.288, 1.722], [5.869, 7.661, 6.057], [7.547, 7.605, 8.53], [2.663, 0.292, 10.591], [4.134, 4.371, 3.397], [6.759, 9.611, 4.35], [7.56, 10.13, 9.414], [9.117, 8.391, 0.879], [1.058, 8.066, 6.819], [4.486, 2.711, 5.556], [0.226, 7.297, 2.47], [6.928, 2.756, 9.448], [8.985, 0.989, 4.856], [9.129, 2.068, 8.165], [0.862, 9.625, 1.232], [5.68, 7.18, 2.983], [7.05, 6.369, 0.174], [0.755, 0.238, 4.282], [9.598, 1.315, 2.357], [2.085, 0.572, 7.299]], "Si": [[5.823, 1.502, 1.772], [3.036, 1.895, 0.32], [4.146, 7.697, 2.631], [0.477, 4.36, 5.342], [1.168, 10.275, 10.402], [9.94, 0.402, 3.647], [8.067, 9.145, 8.275], [4.904, 4.073, 4.794], [3.532, 10.598, 7.087], [6.369, 6.847, 9.458], [7.912, 3.169, 8.214], [0.35, 8.14, 8.278], [10.341, 8.686, 1.87], [7.054, 8.619, 5.578]]}}, "structure_relaxed_by_dft": {"cubic_cell_side_angstrom": 10.679, "positions_angstrom": {"La": [[10.671, 1.113, 6.603], [8.626, 1.427, 0.043], [10.654, 7.427, 4.825], [3.579, 7.162, 6.367], [8.851, 3.426, 3.27], [3.065, 10.563, 3.411], [4.565, 3.652, 7.943], [7.39, 5.594, 6.402], [6.031, 4.954, 1.865], [7.054, 8.677, 2.151], [6.217, 1.099, 5.516], [5.067, 10.185, 9.687], [9.257, 5.825, 0.025], [0.66, 3.48, 9.302], [2.533, 6.806, 10.043], [1.996, 4.605, 2.478]], "O": [[1.527, 5.622, 5.156], [4.312, 9.062, 1.882], [8.267, 5.307, 2.184], [4.008, 10.531, 5.486], [8.661, 4.696, 8.427], [1.297, 9.22, 9.342], [3.17, 7.965, 3.956], [7.388, 9.692, 6.828], [0.475, 3.513, 4.031], [9.565, 9.45, 3.098], [9.653, 5.144, 5.34], [6.678, 0.094, 1.208], [8.384, 7.687, 5.37], [5.05, 7.853, 9.689], [9.688, 3.507, 0.247], [2.985, 2.84, 9.804], [5.915, 5.61, 8.432], [0.134, 6.977, 9.094], [0.292, 0.974, 9.969], [3.048, 5.588, 8.265], [1.27, 5.12, 0.269], [6.592, 4.047, 4.323], [4.75, 0.96, 7.752], [5.173, 1.093, 3.238], [4.838, 5.178, 5.909], [9.64, 9.269, 8.086], [4.766, 1.665, 0.647], [3.441, 6.468, 1.629], [0.644, 3.449, 6.716], [7.036, 3.169, 6.968], [6.945, 2.603, 1.868], [3.711, 9.282, 7.805], [2.437, 2.311, 1.766], [5.908, 7.634, 6.085], [7.552, 7.637, 8.552], [2.738, 0.303, 0.01], [4.176, 4.312, 3.376], [6.745, 9.569, 4.326], [7.444, 10.164, 9.391], [9.131, 8.29, 0.841], [1.011, 8.193, 6.843], [4.554, 2.723, 5.579], [0.374, 7.372, 2.472], [6.99, 2.804, 9.559], [8.96, 0.985, 4.791], [9.194, 2.109, 8.266], [0.773, 9.702, 1.172], [5.587, 7.047, 2.946], [6.887, 6.418, 0.125], [0.712, 0.169, 4.268], [9.657, 1.291, 2.314], [2.101, 0.729, 7.192]], "Si": [[5.894, 1.377, 1.838], [3.155, 1.894, 0.411], [4.067, 7.616, 2.63], [0.456, 4.403, 5.419], [1.197, 10.436, 10.428], [9.91, 0.359, 3.595], [8.013, 9.192, 8.274], [4.989, 4.044, 4.749], [3.548, 0.037, 7.046], [6.279, 6.861, 9.365], [7.964, 3.211, 8.329], [0.324, 8.349, 8.295], [10.345, 8.656, 1.82], [7.064, 8.615, 5.577]]}}, "run_times": ["a learned potential's quench at 7 K/ps in LAMMPS, 4 melts to a run, 4 runs (398 atoms): 3,168 to 4,231 s each on 4 vCPUs (AMD EPYC).", "a learned potential's quench of 6 small cells in LAMMPS (77 atoms): 256 s on 4 vCPUs (AMD EPYC).", "r²SCAN relaxation, 6 runs (77 to 82 atoms): 21 to 75 s each on 16 vCPUs (AMD EPYC).", "r²SCAN single point, 6 runs (77 to 82 atoms): 5 to 14 s each on 16 vCPUs (AMD EPYC).", "HSE06 single point, 6 runs (77 to 82 atoms): 13 to 25 s each on 16 vCPUs (AMD EPYC)."]}